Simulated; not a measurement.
{"reaction": "RhF6 + N2H4 → Rh(NH2NH)F5 + HF", "what": "Protolysis in the gas: the NH2NH of N2H4 takes the place of F on Rh, and that leaves with its H.", "about": "One reaction of two uncharged molecules in the gas. The first is a precursor for atomic layer or chemical vapour deposition, a fragment of one or the product of its earlier exchanges, and the other a co-reactant, etchant, by-product or radical that it may meet. Such reactions run where doses overlap, and are only analogues of those on a surface. The reaction was listed by rule, so the same pair may react faster in another way, and its molecules may never have been made. Each is taken as a monomer, though some, such as BH3 and many of Al's, dimerise. Formulas show which atoms are joined, and no multiple bonds.", "method": {"program": "PySCF 2.15.1, in Gaussian basis sets with density fitting. Elements beyond Kr have scalar-relativistic core potentials, and lighter ones no relativity.", "search": "The learned potential OrbMol-v2 searched each molecule's shapes, conformers and spins. It sought the path from random guesses with the bonds half made, and by drawing the free molecules together, and followed each saddle down on both sides. Isomers of one complex are taken to interconvert freely.", "structures": "The lowest few forms of each molecule and the lowest path's saddles were relaxed in ωB97X-D3(BJ), in def2-TZVP with def2-SVP on C and H. So were that path's intermediates, and the reactants' complex and the deepest one where the potential binds them by over 34 kJ/mol, in one whole spin. That functional also gave the harmonic vibrations (by finite differences), the dipoles, the Mayer bond orders and the Hirshfeld charges, whose free atoms are spherical, spin-restricted Hartree–Fock ones.", "energies": "Single points on those structures in def2-TZVPD, with no counterpoise correction. ωB97M-V is the main method, and each molecule has the spin that is lowest in it. Open shells are unrestricted, and so is a singlet saddle, pair's complex or molecule with a partly filled d shell, where ωB97X-D3(BJ) finds that lower. Those states were tested for stability only in that functional, from which the others start. The d⁰ molecules of Cr, Ru and Os were tested too, unless a doubt says otherwise, but are taken as open shells only where all four functionals prefer that by 8 kJ/mol or more, since exact exchange favours it. Other singlet molecules are restricted and untested. r²SCAN has no exact exchange, and usually puts barriers too low. Spin–orbit coupling is left out, but for the levels of free O, OH and halogen atoms, which are from separate first-order PBE0 runs in our DFT code.", "CCSD(T)": "On restricted Hartree–Fock orbitals with a frozen core, in def2-TZVPP, plus MP2's change on going to def2-QZVPP. It isn't extrapolated to a complete basis. Transition metals' outer s and p shells, and the d shells of Ga to Br and In to I, are correlated in these valence bases with no counterpoise correction, which overbinds their saddles and complexes (by up to 26 kJ/mol, or 39%, in a few tests in MP2).", "thermal_terms": "Ideal gases at 1 bar, of rigid rotors with unscaled harmonic vibrations, each in one conformer. The entropy of modes under about 100 cm⁻¹ is damped by Grimme's formula. All the methods share these terms.", "rates": "Transition-state theory from the free reactants over each saddle, with Eckart's tunnelling. That is in series with their meeting, as hard spheres 5 Å across, and with the products' parting, by detailed balance with such a meeting (or for a single product, with its falling apart at kT/h). They're forward rates, in the limit of high pressure, with any complex in a steady state. An error of 10 kJ/mol changes one eightfold at 300 °C. The shared entropies' error can be tenfold too, and isn't in the spread."}, "known_errors": ["Against measurements on small molecules, ωB97M-V missed three of our five marks. Its reaction enthalpies are off by 7 kJ/mol on average (8%) in 27 cases with no transition metal, which passed, and by 20 (24%) in 14 with one, which missed. Its 16 rates of abstraction are off threefold on average, which passed. Its 12 other rates are off twentyfold, and their changes between like cases by 106%, which missed. The worst are its only two of transition metals: Ti(NMe2)4 with NH3 is ten million times too slow, for no known reason, and Fe(CO)4 with H2, which changes spin, 20,000 times too fast. Its 20 activation energies are off by 7 kJ/mol (42%), which missed. In that order CCSD(T), which lacks that Ti case, is off by 6%, 16%, elevenfold, eightfold and 21%. Four more cases have no calculated rate. Nearly all the rates are of silanes and germanes, and none is of Mo, W, Ru, Rh or Ir, nor of an exchange between centres, a silylation, an addition to an oxo or a transfer of O.", "In 47 random cases with a rate, most of them small, a separate search from other random starts gave one over ten times higher in 1 (2%), by 300,000 times, and over ten times lower in 2.", "DFT refines only the potential's lowest saddle for a stage, unless that fails. "], "caution": "Some of these results are doubtful; see the notes after them.", "molecules": {"RhF6": {"spin": "quartet", "reacting_bonds": ["Rh–F 1.81 Å, order 0.90"], "charges_e": ["Rh +1.05"], "dipole_D": 0.0, "symmetry_number": 24}, "N2H4": {"spin": "singlet", "reacting_bonds": ["H–N 1.02 Å, order 0.99"], "dipole_D": 2.04, "symmetry_number": 2}, "Rh(NH2NH)F5": {"spin": "quartet", "reacting_bonds": ["Rh–N 2.03 Å, order 0.61"], "charges_e": ["Rh +0.87"], "dipole_D": 8.55, "symmetry_number": 1}, "HF": {"spin": "singlet", "reacting_bonds": ["H–F 0.93 Å, order 0.97"], "dipole_D": 1.9, "symmetry_number": 1}}, "reaction_enthalpy_at_298_K_kJ_mol": {"ωB97M-V": -320.2, "PW6B95-D3(BJ)": -300.7, "PBE0-D3(BJ)": -289.1, "r²SCAN-D4": -220.9, "CCSD(T)": -301.2, "range": "99.3 kJ/mol, 35% of their mean size", "signs": "agree"}, "of_which_zero_point_kJ_mol": -12.1, "reaction_entropy_at_298_K_J_mol_K": 20.2, "ωB97M-V_reaction_free_energy_at_1_bar_kJ_mol": {"100 °C": -327.5, "200 °C": -329.5, "300 °C": -331.9, "400 °C": -334.4}, "paths": [{"whole_spin": "quartet", "tries": 312, "path": "The lowest found. A lower one may exist.", "stages": [{"saddle_between": "the reactants' complex and the products' complex, by descents in DFT", "imaginary_mode_cm-1": "204i", "enthalpy_over_the_free_reactants_at_298_K_kJ_mol": {"ωB97M-V": -196.3, "PW6B95-D3(BJ)": -185.3, "PBE0-D3(BJ)": -170.6, "r²SCAN-D4": -120.7, "range": "75.6 kJ/mol, 45% of their mean size", "signs": "agree"}, "of_which_zero_point_kJ_mol": -4.4, "entropy_at_298_K_J_mol_K": -121.4, "parting": ["Rh–F 2.64 Å, order 0.19", "H–N 1.59 Å, order 0.12"], "forming": ["Rh–N 2.77 Å, order 0.23; summed over that group's 2 donor atoms, 0.26", "H–F 0.97 Å, order 0.85"], "charge_on_the_first_reactants_atoms_e": -0.42, "spin_on_them": 2.11, "structure_Å": "Rh 0.00 0.00 0.00; F 2.29 0.53 -1.21; F 0.15 1.82 0.24; F 1.42 -0.34 1.04; F -1.42 0.29 -1.11; F -0.16 -1.85 -0.31; F -1.11 -0.11 1.43; N 0.51 -0.40 -2.69; H 0.01 0.29 -3.24; H 1.82 0.11 -1.94; N 0.10 -1.60 -3.00; H -0.77 -1.72 -3.51; H 0.33 -2.32 -2.32"}], "lowest_complexes_found": [{"what": "the products' complex", "enthalpy_over_the_free_reactants_at_298_K_kJ_mol": {"ωB97M-V": -367.7, "PW6B95-D3(BJ)": -346.1, "PBE0-D3(BJ)": -338.5, "r²SCAN-D4": -273.9, "range": "93.8 kJ/mol, 28% of their mean size", "signs": "agree"}, "entropy_at_298_K_J_mol_K": -119.8, "parting": ["Rh–F 3.59 Å, order 0.00", "H–N 2.71 Å, order 0.00"], "forming": ["Rh–N 2.03 Å, order 0.66; summed over that group's 2 donor atoms, 0.69", "H–F 0.96 Å, order 0.88"], "charge_on_the_first_reactants_atoms_e": -0.48, "spin_on_them": 2.05}, {"what": "the reactants' complex", "enthalpy_over_the_free_reactants_at_298_K_kJ_mol": {"ωB97M-V": -347.0, "PW6B95-D3(BJ)": -324.0, "PBE0-D3(BJ)": -314.7, "r²SCAN-D4": -256.0, "range": "91.0 kJ/mol, 29% of their mean size", "signs": "agree"}, "entropy_at_298_K_J_mol_K": -125.1, "parting": ["Rh–F 1.93 Å, order 0.58", "H–N 1.05 Å, order 0.86"], "forming": ["Rh–N 3.68 Å, order 0.00", "H–F 1.57 Å, order 0.14"], "other_bonds_between_the_two": ["F–H 1.57 Å, order 0.14"], "charge_on_the_first_reactants_atoms_e": -0.61, "spin_on_them": 2.0}]}], "rates": {"°C": [100, 200, 300, 400], "log10_rate_constant_cm3_per_molecule_and_s": {"ωB97M-V": [-9.4, -9.3, -9.3, -9.3], "PW6B95-D3(BJ)": [-9.4, -9.3, -9.3, -9.3], "PBE0-D3(BJ)": [-9.4, -9.3, -9.3, -9.3], "r²SCAN-D4": [-9.4, -9.3, -9.3, -9.3], "range": [0.0, 0.0, 0.0, 0.0]}, "ωB97M-V_log10_chance_per_collision": [0.0, 0.0, 0.0, 0.0], "ωB97M-V_limited_at_300_°C_by": "the reactants' meeting, so this is only a ceiling, and the need to line up can make the real rate far lower", "ωB97M-V_tunnelling_factor_at_the_highest_saddle": [1.0, 1.0, 1.0, 1.0]}, "doubts": ["Some of these results are doubtful; see the notes after them."], "notes_on_the_results": {"caution": ["No doublet minimum was found for Rh(NH2NH)F5. In ωB97X-D3(BJ) every such start rearranged, the best to a form at least 141 kJ/mol lower, in which one N–H bond has parted and a new F–H bond has formed. So the values below are for a high-lying quartet, and not for what the pair would really form."], "doubts": ["In ωB97X-D3(BJ) Rh(NH2NH)F5 has a doublet form at least 141 kJ/mol lower, in which one N–H bond has parted and a new F–H bond has formed, so it may not last.", "Its highest saddle lies below the free reactants in electronic energy, where transition-state theory overstates the rate. No barrier was sought on the way into the complex before it."]}, "run_times": ["search over shapes, conformers and spins, with the learned potential OrbMol-v2, 4 runs (2 to 11 atoms): 12 to 88 s each on 4 vCPUs (AMD EPYC, Intel Xeon).", "ωB97X-D3(BJ) relaxations and vibrations, and single points in four functionals, in PySCF (7 atoms): 8,030 s on 16 vCPUs (AMD EPYC).", "ωB97X-D3(BJ) relaxations and vibrations, and single points in four functionals, in PySCF, 2 runs (2 to 6 atoms): 10 to 35 s each on 4 vCPUs (AMD EPYC).", "ωB97X-D3(BJ) relaxations and vibrations, and single points in four functionals, in PySCF (11 atoms): 5,437 s on 8 vCPUs (AMD EPYC).", "search for a reaction's path, with the learned potential OrbMol-v2, 2 runs (13 atoms): 312 to 573 s each on 16 vCPUs (AMD EPYC, Intel Xeon).", "ωB97X-D3(BJ) saddle search and vibrations, and single points in four functionals, in PySCF (13 atoms): 5,046 s on 16 vCPUs (Intel Xeon).", "ωB97X-D3(BJ) relaxation of a complex, its vibrations, and single points in four functionals, in PySCF, 2 runs (13 atoms): 1,371 to 2,389 s each on 16 vCPUs (AMD EPYC).", "CCSD(T) in a triple-zeta basis, and MP2 in that and a quadruple-zeta one, in PySCF (7 atoms): 4,445 s on 16 vCPUs (AMD EPYC).", "CCSD(T) in a triple-zeta basis, and MP2 in that and a quadruple-zeta one, in PySCF, 2 runs (2 to 6 atoms): 4 to 22 s each on 4 vCPUs (AMD EPYC).", "CCSD(T) in a triple-zeta basis, and MP2 in that and a quadruple-zeta one, in PySCF (11 atoms): 8,420 s on 32 vCPUs (AMD EPYC)."]}